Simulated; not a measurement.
{"film": "amorphous In–Sn–Zn oxide (In:Sn:Zn = 4:1:1)", "defect": "one H in an oxygen vacancy", "series": "Single H atoms in oxygen vacancies in amorphous In–Sn–Zn oxide (In:Sn:Zn = 4:1:1), from site to site", "method": "Plane-wave PAW DFT in our DFT code, at the one k-point (¼, ¼, ¼) and at the film's own fixed lattice. r²SCAN found the structures, with the middle of a smooth cutoff at 330 eV in the searches and then at 540 eV. HSE06, DD-PBE0 and HISS are single points at those structures, at 510 eV. DD-PBE0 has 1/ε∞ = 0.248 of exact exchange, by the film's calculated ε∞, and HISS is a double range-separated hybrid. An even number of electrons was relaxed without spin, and then tested for a lower magnetic state in r²SCAN, but in the hybrids only at saddles with a narrow gap. \"HSE06, relaxed\" is no single point, but has each structure converged again in HSE06. At each charge DFT relaxed starting structures about the site, and for a full shell that stayed there a learned potential proposed more. The lowest form at the site was taken, which needn't be the lowest in the cell. Where hops were searched, it then settled, step by step, into any lower minimum that it reaches with its electrons kept, either over less than 0.2 eV or, if that minimum is no hop away, by a way no higher than its lowest hop. Values are for the settled form unless they say otherwise. Only forms with the H on metal were searched, and a hydroxyl beside trapped electrons may lie lower, as one did by 1.1 eV in r²SCAN in a cell of amorphous SnO₂. Further electrons count as the defect's if a metal within 4.2 Å of the H has a good share of them, so their trap may be a new bond beside it. Some starts at −1 moved metals, an O or the H by 1 to 3 Å to make room for one, and how fast such a form arises is unknown. The learned potential followed up only the first round of those starts, and only where that gave a new or lower form. A hop moves an O or H by over 1.5 Å to another site, or changes what an H is bonded to. It keeps any trapped electrons at every minimum and saddle on its way, and in r²SCAN has a barrier back of at least 0.15 eV. Its barrier is r²SCAN's highest saddle over the start, with no zero-point energy or correction for images. Where it has several, those within 0.1 eV of that one were tested too, and some lower ones, as where its prefactor is large. Its rate adds the waiting time over any of them that lengthens the wait by a quarter or more in some method. An untested one may still be the slowest. A rate is along that one way, and counts no time in any minimum but the start. A hop's end may fall further. A single hop may be undone, so these aren't the activation energies of diffusion. Climbing-image nudged elastic bands (NEBs) ran towards the likeliest neighbouring minima. A saddle was sought at each hump, and any that converged was relaxed down both sides, until saddles, or NEBs with no hump, joined the two ends, or a few rounds had run. The lowest hops found are given, with each sort of end in turn. Rates are from harmonic transition-state theory with quantum modes and no thermal expansion, times Skodje and Truhlar's tunnelling factor for a parabolic barrier. A prefactor is one saddle's rate divided by exp(−barrier/kT), so it includes the zero-point energy, which the barrier leaves out. Every method's rate has r²SCAN's prefactor, in which any other mode within 15 cm⁻¹ of zero counts as 15. The modes are the whole cell's, at the lower cutoff. Structures and charges are r²SCAN's. A metal counts as bonded to O and to H within 2.65 and 2.45 Å for In, 2.6 and 2.35 Å for Sn and 2.5 and 2.25 Å for Zn. A bond to O is broken or made if it passes that by 0.15 Å on both sides. Coordinates are in Å from the O, the vacant site, the H or the middle of two H.", "film's_making": "The film is modelled by 6 cubic and periodic cells of 150 atoms, with no surface and no hydrogen of their own. They're fully oxidised (In at +3, Sn at +4, Zn at +2), so no cation dopes them, and they have no carriers. A learned potential cooled each from a melt, at 30 K/ps from 1,900 to 700 K, at no pressure. Its cations began mixed at random, and cells so small can't show whether they would separate. r²SCAN relaxed the cells to zero pressure, though a cube keeps a shear stress, mostly of 1 to 2 GPa, and aged them: it put a vacancy (neutral, and +2) or a proton at each O, or a hydride beside each metal atom, relaxed, undid that and relaxed again, and kept forms that were over 0.04 eV lower with no O–O or metal–metal bond. A wider search can still find lower ones. A sputtered or ALD film isn't made so, and its structure may differ.", "known_errors": "A random sample of defects was repeated, across some tens of amorphous oxides of In or Sn with various other cations. At the same structures, 55 r²SCAN barriers differed in VASP by 0.04 eV (root mean square; 5% of their mean). Against the RPA at the same structures, 227 barriers differed by 14% of their mean in r²SCAN, 8% in HSE06, 7% in DD-PBE0 and 18% in HISS (root mean squares). On average r²SCAN's were 7% lower, and HISS's 7% higher. The following tests are of the same methods in amorphous In–Ga–Zn oxides, and not in this film. At 34 sites r²SCAN's search was repeated with twice the effort and another seed. Of their 50 lowest barriers, 37 stayed within 0.05 eV. The rest moved by a median of 24%, and three several-fold, mostly as the defect began in another form. At the full cutoff and with opposite finite differences, 12 hops' r²SCAN prefactors moved by 0.08 of a decade (root mean square; 20%), but the harmonic approximation itself wasn't tested. Converged again in cells eight times as large, in r²SCAN at the lower cutoff, 61 barriers moved by 0.10 eV (root mean square; 12% of their mean), and most where the defect rearranges the film widely. Nine more had saddles whose filled level lay over r²SCAN's conduction edge or within 0.3 eV of it, and at least four of those ionised. Even with their electrons kept at the defect, the nine fell by 25% on average (17% in HSE06 at those structures), and two by over 75%.", "lab_check": "Nothing that this method gives for defects in this film has been checked against measurements. Against six measured amorphous oxides with Sn or Mg, HSE06's gaps were on average 31% too narrow, and HISS's and DD-PBE0's 12 and 15% off (root mean squares). What follows is of the same method in oxides of In, Ga and Zn alone. We found no measured barrier or rate that is known to be this defect's, so these values are unchecked. Models of films' anneals and transistors' drift that were built on like calculations have missed their tests against measurements.", "cell": {"atoms": "In40 Sn10 Zn10 O90", "side_Å": 12.47, "film's_density_g/cm³": 6.72}, "site": "cell 6, site 71 (In3Sn), an O that was chosen at random, apart from its cell's others", "charges": [{"charge": "+1", "start": {"vacant_O_site_in_the_perfect_film": {"its_metals_(and_how_many_O_each_has)": "Sn at 2.15 Å (6 O), In at 2.19 Å (6 O), In at 2.25 Å (6 O), In at 2.37 Å (6 O)", "Bader_charge_e": -1.31, "electron's_potential_energy_over_the_mean_at_O_eV": -0.33}, "hydrogen_is": "H on metal", "hydrogen": [{"nearest_O_Å": 2.632, "its_metals": "In at 2.16 Å (5 O), In at 2.20 Å (5 O), Sn at 2.21 Å (5 O)", "Bader_charge_e": -0.52}]}, "search": "36 relaxations at neighbouring places, 22 NEBs and 31 saddles", "ionising": "It can give electrons to the conduction band, as it becomes a hydroxyl. In r²SCAN the lowest such way found has its top 1.16 eV over the start. That is only an upper bound, and has no rate, since the band lies well over its true edge at this k-point. That way is lower than any hop that was found at this charge, so in r²SCAN it would probably ionise first.", "hops": [{"hop": "from H on metal to a hydroxyl", "saddles_on_the_way": 1, "H_moves_Å": [3.53], "film's_change": {"furthest_move": "Zn by 1.33 Å", "move_over_0.5_Å": "2 Zn, 8 O, 1 In and 1 Sn", "bonds_broken": "5 In–O and 3 Zn–O", "bonds_made": "8 In–O, 1 Sn–O and 2 Zn–O"}, "saddle": {"its_unstable_mode_moves_most": "H", "hydrogen": [{"nearest_O_Å": 1.422, "next_O_Å": 2.78, "between_those_O_Å": 2.87, "nearest_O's_metals": "In at 2.08 Å (5 O), In at 2.09 Å (5 O), Zn at 2.17 Å (4 O)", "its_metals": "In at 1.83 Å (3 O)", "Bader_charge_e": -0.06}], "atoms_within_3.5_Å_of_the_moving_H_xyz": "H 0.00 0.00 0.00; O 0.24 -1.36 -0.32; In 1.34 0.88 0.89; In -1.65 -1.62 -1.15; In -2.15 0.94 1.43; O 1.30 -0.87 2.29; O 1.85 1.30 -1.73; In 0.17 -2.48 1.44; O -2.59 -1.10 0.92; Sn 0.26 2.43 -1.96; Zn 1.43 -1.87 -2.07; O -1.06 1.24 -2.94; O -0.82 0.81 3.20", "imaginary_wavenumber_cm⁻¹": 1242}, "end": {"hydrogen_is": "a hydroxyl", "hydrogen": [{"nearest_O_Å": 0.975, "next_O_Å": 2.29, "between_those_O_Å": 3.15, "nearest_O's_metals": "In at 2.17 Å (6 O), In at 2.17 Å (6 O)", "Bader_charge_e": 0.58}], "trapped_electrons": {"of_the_highest_filled_level": "In with 4 O has 22% (and gains 0.67 e), In with 5 O has 6% (and gains 0.19 e), Sn with 5 O has 5% (and gains 0.21 e)", "closest_of_those_metals": "In–Sn at 3.13 Å, against 3.25 in the perfect film"}}, "end_over_the_start_eV": {"r²SCAN": 0.12, "HSE06": 0.21, "DD-PBE0": 0.23, "HISS": 0.61, "HSE06, relaxed": 0.18}, "barrier_eV": {"r²SCAN": 1.45, "HSE06": 1.43, "DD-PBE0": 1.44, "HISS": 1.67, "HSE06, relaxed": 1.39}, "barrier's_range_across_methods": {"eV": 0.28, "percent_of_their_mean": 19}, "repeats": [{"method": "Exact exchange with RPA correlation in our DFT code, on r²SCAN's orbitals, with a screening cutoff of 200 eV and at the same k-point and structures. The program warns of so coarse a mesh, but in one InGaZnO₄ cell a 2×2×2 one moved a level and two barriers by under 0.01 eV (about 1% of a barrier).", "barrier_eV": 1.54}], "zero-point_change_eV": -0.05, "rates": {"100 °C": {"prefactor_THz": 2700.0, "log10_of_the_rate_per_second": {"r²SCAN": -4.1, "HSE06": -3.9, "DD-PBE0": -4.1, "HISS": -7.2, "HSE06, relaxed": -3.4}, "range_in_decades": 3.8, "H's_rate_over_D's": 2.6}, "250 °C": {"prefactor_THz": 1300.0, "log10_of_the_rate_per_second": {"r²SCAN": 1.2, "HSE06": 1.3, "DD-PBE0": 1.2, "HISS": -1.0, "HSE06, relaxed": 1.7}, "range_in_decades": 2.7, "H's_rate_over_D's": 1.7}, "400 °C": {"prefactor_THz": 1000.0, "log10_of_the_rate_per_second": {"r²SCAN": 4.2, "HSE06": 4.3, "DD-PBE0": 4.2, "HISS": 2.5, "HSE06, relaxed": 4.6}, "range_in_decades": 2.1, "H's_rate_over_D's": 1.5}}, "notes": ["At the end, in r²SCAN, the highest filled level lies over the conduction edge or within 0.3 eV of it, so in a larger cell the band may take its electrons.", "Its prefactor is unusually large, as the modes are much softer at the saddle. The harmonic rate may be too high."]}, {"hop": "from H on metal to a hydroxyl", "saddles_on_the_way": 1, "H_moves_Å": [2.95], "film's_change": {"furthest_move": "Sn by 0.23 Å"}, "saddle": {"its_unstable_mode_moves_most": "H", "hydrogen": [{"nearest_O_Å": 1.419, "next_O_Å": 2.77, "between_those_O_Å": 3.57, "nearest_O's_metals": "Sn at 2.07 Å (5 O), Sn at 2.17 Å (6 O), In at 2.44 Å (5 O)", "its_metals": "In at 2.06 Å (5 O)", "Bader_charge_e": -0.11}], "atoms_within_3.5_Å_of_the_moving_H_xyz": "H 0.00 0.00 0.00; O 0.11 0.77 -1.19; In -0.36 -1.87 0.79; Sn 1.36 1.92 -0.01; In -1.90 1.66 -0.12; O -2.27 -1.58 0.05; O 2.87 0.66 0.34; O 1.67 -1.83 1.66; O -0.31 3.00 0.31; O 0.82 -2.95 -0.65; O -0.77 -1.50 -2.64; O -2.65 0.74 1.62; Sn 0.45 0.13 -3.23; O -3.05 0.58 -1.47; In -1.09 0.42 3.23", "imaginary_wavenumber_cm⁻¹": 1360}, "end": {"hydrogen_is": "a hydroxyl", "hydrogen": [{"nearest_O_Å": 0.973, "next_O_Å": 2.12, "between_those_O_Å": 2.68, "nearest_O's_metals": "Sn at 2.20 Å (5 O), Sn at 2.23 Å (6 O), In at 2.53 Å (5 O)", "Bader_charge_e": 0.57}], "trapped_electrons": {"of_the_highest_filled_level": "Sn with 5 O has 13% (and gains 0.54 e), In with 5 O has 7% (and gains 0.22 e), In with 5 O has 7% (and gains 0.23 e)", "closest_of_those_metals": "Sn–In at 3.19 Å, against 3.25 in the perfect film"}}, "end_over_the_start_eV": {"r²SCAN": 0.27, "HSE06": 0.22, "DD-PBE0": 0.25, "HISS": 0.47, "HSE06, relaxed": 0.22}, "barrier_eV": {"r²SCAN": 1.57, "HSE06": 1.7, "DD-PBE0": 1.72, "HISS": 2.05, "HSE06, relaxed": 1.7}, "barrier's_range_across_methods": {"eV": 0.48, "percent_of_their_mean": 28}, "zero-point_change_eV": -0.07, "rates": {"100 °C": {"prefactor_THz": 1000.0, "log10_of_the_rate_per_second": {"r²SCAN": -6.2, "HSE06": -7.9, "DD-PBE0": -8.2, "HISS": -12.7, "HSE06, relaxed": -7.9}, "range_in_decades": 6.5, "H's_rate_over_D's": 4.0}, "250 °C": {"prefactor_THz": 310.0, "log10_of_the_rate_per_second": {"r²SCAN": -0.6, "HSE06": -1.9, "DD-PBE0": -2.1, "HISS": -5.3, "HSE06, relaxed": -1.9}, "range_in_decades": 4.6, "H's_rate_over_D's": 2.1}, "400 °C": {"prefactor_THz": 210.0, "log10_of_the_rate_per_second": {"r²SCAN": 2.6, "HSE06": 1.6, "DD-PBE0": 1.5, "HISS": -1.0, "HSE06, relaxed": 1.6}, "range_in_decades": 3.6, "H's_rate_over_D's": 1.7}}, "notes": ["At the end, in r²SCAN, the highest filled level lies over the conduction edge or within 0.3 eV of it, so in a larger cell the band may take its electrons."]}], "notes": ["1 of the lowest hops didn't hold at the full cutoff."]}], "note_on_the_runs": "A run of rough relaxations has up to four, with the time of all and the steps of the longest.", "run_times": ["rough r²SCAN relaxations of a search, in our DFT code, 9 runs (150 atoms): 413 to 1,227 s each on 4 vCPUs (AMD EPYC, AMD EPYC 9755, Intel Xeon).", "rough r²SCAN bands, with their saddles and descents, in our DFT code, 22 runs (150 atoms): 329 to 6,160 s each on 4 vCPUs (AMD EPYC, Intel Xeon).", "r²SCAN saddle search and single point, in our DFT code, 4 runs (150 atoms): 232 to 298 s each on 8 vCPUs (AMD EPYC 9755).", "single points in HSE06, DD-PBE0, HISS, with the search for lower states, in our DFT code, 6 runs (150 atoms): 38 to 114 s each on one H100.", "HSE06 saddle search and single point, in our DFT code, 3 runs (150 atoms): 31 to 41 s each on one H100.", "r²SCAN relaxation and single point, in our DFT code, 3 runs (150 atoms): 185 to 328 s each on 8 vCPUs (AMD EPYC 9755).", "HSE06 relaxation and single point, in our DFT code, 3 runs (150 atoms): 24 to 29 s each on one H100.", "the whole cell's rough r²SCAN force constants, by finite differences, in our DFT code, 4 runs (150 atoms): 136 to 153 s each on one H100.", "single point with r²SCAN, then the RPA, in our DFT code, 2 runs (150 atoms): 75 s each on one H100."]}